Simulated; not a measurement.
{"series": "Adsorption of the compounds M(NMe2)4 on bare monoclinic HfO₂(001)", "what_changes": "the central atom M", "about": "These values are gathered from the members' own records, and the series may have further members that aren't given here. A pair of members is compared in the methods that have both. The methods disagree on it if two put it in opposite orders, each by more than any stated margin, and it's otherwise too close to tell if one is within that margin. Signs are counted likewise. A percentage is null where the mean size is within the margin. Agreement between methods doesn't show that they're right.", "quantities": [{"quantity": "adsorption energy, in eV", "methods_and_checks": ["Plane-wave PAW DFT, with one adsorbate in a periodic slab's cell. A learned potential proposed the poses, r²SCAN+rVV10 relaxed the best, and the other functionals took its lowest structure, which they relaxed again on metals and left as it was elsewhere, so another form may be lower in them. Each value is for the lowest structure found in which the adsorbate stays whole, counted from the clean slab and the free adsorbate, and is negative for binding. A member that reacted in every start, or in effect in its lowest structure, is missing. Reactions weren't searched for and no barrier was calculated, so a member with no remark on a lower product may be only metastable too. Members can also differ in their cell, as each one's coverage shows, and unlike surfaces in their slab's thickness and in how fully they're ended."], "members": [{"member": "Zr(NMe2)4", "note": "0.9 per nm²; N bonded to the surface's Hf at 2.14 Å, with 1 Zr–N bond much stretched; counted from another form of the clean slab, 0.36 eV below its first in r²SCAN+rVV10; its class is unchecked against measurements; its own record has a doubt", "r²SCAN+rVV10": -5.15, "rev-vdW-DF2": -4.43, "RPBE-D3": -4.32, "HSE06-D3": -5.26, "ωB97M-V": -5.56}, {"member": "Sn(NMe2)4", "note": "0.9 per nm²; N bonded to the surface's Hf at 2.19 Å; counted from another form of the clean slab, 0.36 eV below its first in r²SCAN+rVV10; its class is unchecked against measurements; its own record has a doubt", "r²SCAN+rVV10": -4.4, "rev-vdW-DF2": -3.7, "RPBE-D3": -3.63, "HSE06-D3": -4.41, "ωB97M-V": -4.61}, {"member": "Hf(NMe2)4", "note": "0.9 per nm²; N bonded to the surface's Hf at 2.15 Å, with 1 Hf–N bond much stretched; counted from another form of the clean slab, 0.36 eV below its first in r²SCAN+rVV10; its class is unchecked against measurements; its own record has a doubt", "r²SCAN+rVV10": -5.08, "rev-vdW-DF2": -4.35, "RPBE-D3": -4.27, "HSE06-D3": -5.2, "ωB97M-V": -5.52}], "agreement": {"margin": 0.05, "all methods": {"on_each_member's_sign": {"agree": 3, "disagree": 0}, "on_each_pair's_order": {"agree": 2, "disagree": 0, "too_close_to_tell": 1}}, "rev-vdW-DF2 against r²SCAN+rVV10": {"on_each_member's_sign": {"agree": 3, "disagree": 0}, "on_each_pair's_order": {"agree": 3, "disagree": 0}, "mean_difference": 0.717, "mean_absolute_difference_as_percent_of_the_mean_size": 14.7, "mean_absolute_difference_in_changes_between_members_as_percent_of_their_mean_size": 4.0}, "RPBE-D3 against r²SCAN+rVV10": {"on_each_member's_sign": {"agree": 3, "disagree": 0}, "on_each_pair's_order": {"agree": 2, "disagree": 0, "too_close_to_tell": 1}, "mean_difference": 0.803, "mean_absolute_difference_as_percent_of_the_mean_size": 16.5, "mean_absolute_difference_in_changes_between_members_as_percent_of_their_mean_size": 8.0}, "HSE06-D3 against r²SCAN+rVV10": {"on_each_member's_sign": {"agree": 3, "disagree": 0}, "on_each_pair's_order": {"agree": 3, "disagree": 0}, "mean_difference": -0.08, "mean_absolute_difference_as_percent_of_the_mean_size": 1.6, "mean_absolute_difference_in_changes_between_members_as_percent_of_their_mean_size": 14.7}, "ωB97M-V against r²SCAN+rVV10": {"on_each_member's_sign": {"agree": 3, "disagree": 0}, "on_each_pair's_order": {"agree": 2, "disagree": 0, "too_close_to_tell": 1}, "mean_difference": -0.353, "mean_absolute_difference_as_percent_of_the_mean_size": 7.2, "mean_absolute_difference_in_changes_between_members_as_percent_of_their_mean_size": 30.7}}}]}